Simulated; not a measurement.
{"film": "amorphous In–Ga oxide (In:Ga = 1:2)", "defect": "one H in an oxygen vacancy", "series": "Single H atoms in oxygen vacancies in amorphous In–Ga oxide (In:Ga = 1:2), from site to site", "method": "Plane-wave PAW DFT in our DFT code, at the one k-point (¼, ¼, ¼) and at the film's own fixed lattice. r²SCAN found the structures, with the middle of a smooth cutoff at 330 eV in the searches and then at 540 eV. HSE06, DD-PBE0 and HISS are single points at those structures, at 510 eV. DD-PBE0 has 1/ε∞ = 0.284 of exact exchange, by the film's calculated ε∞, and HISS is a double range-separated hybrid. An even number of electrons was relaxed without spin, and then tested for a lower magnetic state in r²SCAN, but in the hybrids only at saddles with a narrow gap. \"HSE06, relaxed\" is no single point, but has each structure converged again in HSE06. At each charge DFT relaxed starting structures about the site, and for a full shell that stayed there a learned potential proposed more. The lowest form at the site was taken, which needn't be the lowest in the cell. Where hops were searched, it then settled, step by step, into any lower minimum that it reaches with its electrons kept, either over less than 0.2 eV or, if that minimum is no hop away, by a way no higher than its lowest hop. Values are for the settled form unless they say otherwise. Only forms with the H on metal were searched, and a hydroxyl beside trapped electrons may lie lower. Further electrons count as the defect's if a metal within 4.2 Å of the H has a good share of them, so their trap may be a new bond beside it. Some starts at −1 moved metals or an O by 1 to 3 Å to make room for one, and how fast such a form arises is unknown. The learned potential followed up only the first round of those starts, and only where that gave a new or lower form. A hop moves an O or H by over 1.5 Å to another site, or changes what an H is bonded to. It keeps any trapped electrons at every minimum and saddle on its way, and in r²SCAN has a barrier back of at least 0.15 eV. Its barrier is r²SCAN's highest saddle over the start, with no zero-point energy or correction for images. Where it has several, those within 0.1 eV of that one were tested too, and some lower ones, as where its prefactor is large. Its rate adds the waiting time over any of them that lengthens the wait by a quarter or more in some method. An untested one may still be the slowest. A rate is along that one way, and counts no time in any minimum but the start. A hop's end may fall further. A single hop may be undone, so these aren't the activation energies of diffusion. Climbing-image nudged elastic bands (NEBs) ran towards the likeliest neighbouring minima. A saddle was sought at each hump, and any that converged was relaxed down both sides, until saddles, or NEBs with no hump, joined the two ends, or a few rounds had run. The lowest hops found are given, with each sort of end in turn. Rates are from harmonic transition-state theory with quantum modes and no thermal expansion, times Skodje and Truhlar's tunnelling factor for a parabolic barrier. A prefactor is one saddle's rate divided by exp(−barrier/kT), so it includes the zero-point energy, which the barrier leaves out. Every method's rate has r²SCAN's prefactor, in which any other mode within 15 cm⁻¹ of zero counts as 15. The modes are the whole cell's, at the lower cutoff. Structures and charges are r²SCAN's. In, Ga and Zn count as bonded to O within 2.65, 2.35 and 2.5 Å, and to H within 2.45, 2.2 and 2.25. A bond to O is broken or made if it passes that by 0.15 Å on both sides. Coordinates are in Å from the O, the vacant site, the H or the middle of two H.", "film's_making": "The film is modelled by 8 cubic, periodic and stoichiometric cells of 180 atoms, with no surface and no hydrogen of their own. A learned potential cooled each from a melt, at 10 K/ps from 1,900 to 700 K, at no pressure. r²SCAN relaxed the cells to zero pressure, though a cube keeps a shear stress of about 1 GPa, and aged them: it put a vacancy (neutral, and +2) or a proton at each O, or a hydride beside each metal atom, relaxed, undid that and relaxed again, and kept any form that was over 0.04 eV lower with no O–O or metal–metal bond. A wider search can still find lower ones. A sputtered or ALD film isn't made so, and its structure may differ.", "known_errors": "At 34 sites r²SCAN's search was repeated with twice the effort and another seed. Of their 50 lowest barriers, 37 stayed within 0.05 eV. The rest moved by a median of 24%, and three several-fold, mostly as the defect began in another form. At the full cutoff and with opposite finite differences, 12 hops' r²SCAN prefactors moved by 0.08 of a decade (root mean square; 20%), but the harmonic approximation itself wasn't tested. Converged again in cells eight times as large, in r²SCAN at the lower cutoff, 61 barriers moved by 0.10 eV (root mean square; 12% of their mean), and most where the defect rearranges the film widely. Nine more had saddles whose filled level lay over r²SCAN's conduction edge or within 0.3 eV of it, and at least four of those ionised. Even with their electrons kept at the defect, the nine fell by 25% on average (17% in HSE06 at those structures), and two by over 75%. At the same structures, 31 r²SCAN barriers differed in VASP by 0.05 eV (root mean square; 6%). Against the RPA at the same structures, 36 barriers of defects with H were on average 12% lower in r²SCAN, and 7 to 8% in HSE06 and DD-PBE0, while HISS's scattered by 12%. For 24 of bare vacancies, the root mean square difference was 5% in HSE06 and DD-PBE0, 10% in r²SCAN and 14% in HISS.", "lab_check": "We found no measured barrier or rate that is known to be this defect's, so these values are unchecked. Models of films' anneals and transistors' drift that were built on like calculations have missed their tests against measurements.", "cell": {"atoms": "In24 Ga48 O108", "side_Å": 13.02, "film's_density_g/cm³": 5.82}, "site": "cell 1, site 165 (InGa2), an O that was chosen at random, apart from its cell's others", "charges": [{"charge": "+1", "start": {"vacant_O_site_in_the_perfect_film": {"its_metals_(and_how_many_O_each_has)": "Ga at 1.84 Å (4 O), Ga at 1.88 Å (5 O), In at 2.17 Å (6 O)", "Bader_charge_e": -1.3, "electron's_potential_energy_over_the_mean_at_O_eV": 0.01}, "hydrogen_is": "H on metal", "hydrogen": [{"nearest_O_Å": 2.356, "its_metals": "Ga at 1.65 Å (4 O), In at 1.87 Å (5 O)", "Bader_charge_e": -0.46}]}, "search": "71 relaxations at neighbouring places, 59 NEBs and 78 saddles", "ionising": "It can give electrons to the conduction band, as it becomes a hydroxyl. In r²SCAN the lowest such way found has its top 1.37 eV over the start. That is only an upper bound, and has no rate, since the band lies well over its true edge at this k-point.", "hops": [{"hop": "H moves among the metals", "saddles_on_the_way": 2, "H_moves_Å": [2.84], "film's_change": {"furthest_move": "O by 1.10 Å", "move_over_0.5_Å": "6 O and 2 Ga", "bonds_broken": "2 In–O and 4 Ga–O", "bonds_made": "5 Ga–O"}, "saddle": {"its_unstable_mode_moves_most": "H", "hydrogen": [{"nearest_O_Å": 2.246, "its_metals": "Ga at 1.72 Å (4 O), Ga at 2.16 Å (4 O)", "Bader_charge_e": -0.5}], "atoms_within_3.5_Å_of_the_moving_H_xyz": "H 0.00 0.00 0.00; Ga -1.06 0.69 1.16; Ga 0.79 -1.61 1.20; Ga 1.93 1.05 0.23; O 0.40 2.19 0.27; O -0.27 -2.38 -0.10; O -0.43 -0.74 2.29; In -1.76 -1.21 -1.27; O -2.51 -0.21 0.48; O 2.30 -0.51 1.13; O -0.32 -0.51 -2.76; O 2.18 0.94 -1.61; In 1.72 -0.88 -2.46; Ga 0.35 2.86 -1.48; O -2.67 0.62 -2.07", "imaginary_wavenumber_cm⁻¹": 125}, "end": {"hydrogen_is": "H on metal", "hydrogen": [{"nearest_O_Å": 2.226, "its_metals": "Ga at 1.56 Å (3 O)", "Bader_charge_e": -0.41}]}, "end_over_the_start_eV": {"r²SCAN": 0.72, "HSE06": 0.78, "DD-PBE0": 0.79, "HISS": 0.91, "HSE06, relaxed": 0.77}, "barrier_eV": {"r²SCAN": 1.05, "HSE06": 1.12, "DD-PBE0": 1.17, "HISS": 1.42, "HSE06, relaxed": 1.12}, "barrier's_range_across_methods": {"eV": 0.36, "percent_of_their_mean": 31}, "zero-point_change_eV": -0.07, "rates": {"100 °C": {"prefactor_THz": 200.0, "log10_of_the_rate_per_second": {"r²SCAN": 0.1, "HSE06": -0.9, "DD-PBE0": -1.5, "HISS": -4.8, "HSE06, relaxed": -0.9}, "range_in_decades": 4.9, "H's_rate_over_D's": 1.1}, "250 °C": {"prefactor_THz": 140.0, "log10_of_the_rate_per_second": {"r²SCAN": 4.0, "HSE06": 3.3, "DD-PBE0": 2.9, "HISS": 0.5, "HSE06, relaxed": 3.3}, "range_in_decades": 3.5, "H's_rate_over_D's": 1.1}, "400 °C": {"prefactor_THz": 120.0, "log10_of_the_rate_per_second": {"r²SCAN": 6.2, "HSE06": 5.7, "DD-PBE0": 5.3, "HISS": 3.5, "HSE06, relaxed": 5.7}, "range_in_decades": 2.7, "H's_rate_over_D's": 1.1}}}, {"hop": "H moves among the metals", "saddles_on_the_way": 6, "H_moves_Å": [2.84], "film's_change": {"furthest_move": "O by 2.54 Å", "move_over_0.5_Å": "14 O, 7 Ga and 1 In", "bonds_broken": "4 In–O and 8 Ga–O", "bonds_made": "3 In–O and 14 Ga–O"}, "saddle": {"its_unstable_mode_moves_most": "O", "hydrogen": [{"nearest_O_Å": 2.336, "its_metals": "Ga at 1.60 Å (4 O), In at 2.36 Å (5 O)", "Bader_charge_e": -0.45}], "moving_O's_metals": "Ga at 1.82 Å (4 O), In at 2.16 Å (6 O)", "atoms_within_3.5_Å_of_the_moving_O_xyz": "O 0.00 0.00 0.00; Ga 0.33 -0.56 1.70; In 0.85 0.29 -1.96; Ga 1.28 2.16 0.41; H 2.35 1.01 0.12; O -0.86 0.72 2.42; In -2.54 0.14 -1.30; O -0.57 2.86 0.27; O 0.77 -1.88 -2.12; Ga -1.79 1.97 1.38; O -1.13 0.64 -2.76; O 1.11 2.40 -1.67; O -0.17 -3.24 -0.13; O -3.08 0.93 0.58; O -0.35 -1.98 2.62; O 1.71 1.91 2.27; O 2.06 -0.92 2.67", "imaginary_wavenumber_cm⁻¹": 111}, "end": {"hydrogen_is": "H on metal", "hydrogen": [{"nearest_O_Å": 2.285, "its_metals": "Ga at 1.74 Å (5 O), In at 2.04 Å (5 O)", "Bader_charge_e": -0.49}]}, "end_over_the_start_eV": {"r²SCAN": 0.88, "HSE06": 1.08, "DD-PBE0": 1.18, "HISS": 1.59, "HSE06, relaxed": 1.08}, "barrier_eV": {"r²SCAN": 1.08, "HSE06": 1.32, "DD-PBE0": 1.42, "HISS": 1.83, "HSE06, relaxed": 1.32}, "barrier's_range_across_methods": {"eV": 0.75, "percent_of_their_mean": 54}, "zero-point_change_eV": -0.14, "rates": {"100 °C": {"prefactor_THz": 230.0, "log10_of_the_rate_per_second": {"r²SCAN": -0.2, "HSE06": -3.4, "DD-PBE0": -4.9, "HISS": -10.4, "HSE06, relaxed": -3.5}, "range_in_decades": 10.2, "H's_rate_over_D's": 1.0}, "250 °C": {"prefactor_THz": 120.0, "log10_of_the_rate_per_second": {"r²SCAN": 3.7, "HSE06": 1.4, "DD-PBE0": 0.3, "HISS": -3.6, "HSE06, relaxed": 1.4}, "range_in_decades": 7.3, "H's_rate_over_D's": 1.0}, "400 °C": {"prefactor_THz": 87.0, "log10_of_the_rate_per_second": {"r²SCAN": 5.9, "HSE06": 4.1, "DD-PBE0": 3.3, "HISS": 0.2, "HSE06, relaxed": 4.1}, "range_in_decades": 5.6, "H's_rate_over_D's": 1.0}}}, {"hop": "from H on metal to a hydroxyl", "saddles_on_the_way": 1, "H_moves_Å": [2.04], "film's_change": {"furthest_move": "O by 0.49 Å"}, "saddle": {"its_unstable_mode_moves_most": "H", "hydrogen": [{"nearest_O_Å": 1.364, "next_O_Å": 2.67, "between_those_O_Å": 3.05, "nearest_O's_metals": "Ga at 1.81 Å (4 O), In at 2.09 Å (5 O)", "its_metals": "Ga at 1.69 Å (3 O), In at 2.39 Å (5 O)", "Bader_charge_e": -0.04}], "atoms_within_3.5_Å_of_the_moving_H_xyz": "H 0.00 0.00 0.00; O 0.51 0.74 1.02; Ga -1.44 -0.69 0.56; Ga -0.02 2.21 0.10; In -0.42 0.09 -2.35; O 0.22 2.02 -1.74; O 1.32 -2.45 -0.16; O -1.04 -2.08 1.73; O -2.31 0.41 1.79; In 2.33 0.28 1.93; O 3.05 -0.14 -0.08; O 1.80 -0.34 -2.53; Ga 0.71 -2.69 1.54; O -1.90 2.64 -0.03; O -2.87 -1.55 -0.34; Ga 2.63 -1.54 -1.36; O -0.67 -2.18 -2.50; O 1.55 -1.51 2.69", "imaginary_wavenumber_cm⁻¹": 1289}, "end": {"hydrogen_is": "a hydroxyl", "hydrogen": [{"nearest_O_Å": 0.984, "next_O_Å": 1.9, "between_those_O_Å": 2.65, "nearest_O's_metals": "Ga at 1.89 Å (4 O), In at 2.18 Å (5 O)", "Bader_charge_e": 0.6}], "trapped_electrons": {"of_the_highest_filled_level": "Ga with 3 O has 26% (and gains 0.76 e), In with 5 O has 14% (and gains 0.36 e)", "closest_of_those_metals": "Ga–In at 2.86 Å, against 3.55 in the perfect film"}}, "end_over_the_start_eV": {"r²SCAN": 0.61, "HSE06": 0.5, "DD-PBE0": 0.53, "HISS": 0.68, "HSE06, relaxed": 0.49}, "barrier_eV": {"r²SCAN": 1.38, "HSE06": 1.41, "DD-PBE0": 1.45, "HISS": 1.63, "HSE06, relaxed": 1.41}, "barrier's_range_across_methods": {"eV": 0.25, "percent_of_their_mean": 17}, "zero-point_change_eV": -0.07, "rates": {"100 °C": {"prefactor_THz": 330.0, "log10_of_the_rate_per_second": {"r²SCAN": -4.2, "HSE06": -4.5, "DD-PBE0": -5.1, "HISS": -7.5, "HSE06, relaxed": -4.5}, "range_in_decades": 3.3, "H's_rate_over_D's": 3.9}, "250 °C": {"prefactor_THz": 110.0, "log10_of_the_rate_per_second": {"r²SCAN": 0.7, "HSE06": 0.4, "DD-PBE0": 0.0, "HISS": -1.7, "HSE06, relaxed": 0.5}, "range_in_decades": 2.4, "H's_rate_over_D's": 2.2}, "400 °C": {"prefactor_THz": 70.0, "log10_of_the_rate_per_second": {"r²SCAN": 3.5, "HSE06": 3.3, "DD-PBE0": 3.0, "HISS": 1.6, "HSE06, relaxed": 3.3}, "range_in_decades": 1.9, "H's_rate_over_D's": 1.8}}}], "notes": ["The search ended while the defect was still finding lower forms, so few of this one's hops were tried."]}], "note_on_the_runs": "A run of rough relaxations has up to four, with the time of all and the steps of the longest.", "run_times": ["rough r²SCAN relaxations of a search, in our DFT code, 27 runs (180 atoms): 448 to 2,155 s each on 4 vCPUs (AMD EPYC, AMD EPYC 9755, Intel Xeon).", "rough r²SCAN bands, with their saddles and descents, in our DFT code, 49 runs (180 atoms): 225 to 3,396 s each on 8 vCPUs (AMD EPYC, AMD EPYC 9755, Intel Xeon).", "rough r²SCAN bands, with their saddles and descents, in our DFT code, 10 runs (180 atoms): 539 to 6,420 s each on 4 vCPUs (AMD EPYC, Intel Xeon).", "r²SCAN saddle search and single point, in our DFT code, 4 runs (180 atoms): 274 to 452 s each on 8 vCPUs (AMD EPYC, AMD EPYC 9755).", "single points in HSE06, DD-PBE0, HISS, with the search for lower states, in our DFT code, 6 runs (180 atoms): 39 to 63 s each on one H100.", "HSE06 saddle search and single point, in our DFT code, 3 runs (180 atoms): 29 to 36 s each on one H100.", "r²SCAN relaxation and single point, in our DFT code, 3 runs (180 atoms): 230 to 435 s each on 8 vCPUs (AMD EPYC, AMD EPYC 9755).", "HSE06 relaxation and single point, in our DFT code, 3 runs (180 atoms): 23 to 25 s each on one H100.", "the whole cell's rough r²SCAN force constants, by finite differences, in our DFT code, 6 runs (180 atoms): 192 to 252 s each on one H100.", "single points in r²SCAN, HSE06, DD-PBE0, HISS, with the search for lower states, in our DFT code, 3 runs (180 atoms): 43 to 80 s each on one H100."]}